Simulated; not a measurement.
{"property": "how strain changes a point defect's energies", "host": "polar orthorhombic HfO2", "formula": "HfO2", "defect": "Sr on a site of Hf", "symbol": "Sr_Hf", "method": "Plane-wave PAW DFT, in a supercell of 144 sites with one k-point away from Γ, Gaussian smearing of 0.01 eV and no symmetry, at 0 K and without vibrations, dispersion or spin–orbit coupling. Each charge starts from its own lowest site, structure and spin, which a search of many sites, rebonded shapes and random moves had found in r²SCAN and HSE06, without strain and with an older build. HSE06 relaxed the atoms to 0.005 eV/Å without strain, and to 0.01 at each strain of the series. DD-r²SCAN and r²SCAN each moved the atoms again, without strain. Each method has its own lattice and elastic constants, and its cutoff's middle is 510 eV in HSE06, 570 eV in DD-r²SCAN and 570 eV in r²SCAN. DD-r²SCAN is a dielectric-dependent global hybrid on r²SCAN, whose 21.2% of exact exchange is the inverse of r²SCAN's optical permittivity. Each relaxed cell was searched for lower electronic states. A strained one starts from the unstrained structure and magnetic order, so another form may come lower under strain. Dipoles come from the stress less the perfect supercell's, averaged over the defect's own symmetry. Charged formation energies have Kumagai and Oba's correction, with r²SCAN's static permittivity and its slope in the strain. Their dipoles take the band edge's own slope, in place of the program's estimated offset.", "known_error": "Against measurements, and as a share of their mean size, HSE06 missed the volumes of 12 dopants in Si, Ge, GaAs and diamond by 20% on average, the pressure shifts of 16 levels in Si, Ge, GaAs and InP by 19%, and the traceless dipoles of 6 defects in Si and diamond by 26%, with every clear sign right. Most of those levels' shifts are largely the band's own. No other host was checked, and so no oxide or nitride.", "definitions": "Strain and stress are positive in tension. The conventional cell's a lies along x and its b in the plane of x and y, and tensors are listed as xx, yy, zz, yz, xz and xy. The elastic dipole is minus the formation energy's slope in the strain, with the atoms' chemical potentials fixed. The relaxation volume is that energy's slope in the pressure, where 1 Å³ is 6.24 meV/GPa. It's the crystal's change of volume at a fixed number of sites. An atom's listed neighbours are only its nearest, and may leave out bonds that are over about a tenth longer. A charged defect's values depend on where its electrons go, and have the Fermi level tied to the valence band's top unless they name the conduction band. Where a strain splits either edge, dipoles and slopes take its mean, while the series takes the highest valence state and the lowest conduction one. Under biaxial strain the crystal is a film on the named plane with a free face, and under uniaxial stress a bar along the named direction with free sides, both by linear elasticity. The values hold only for the printed form and its copies under the host's symmetry. Any form on an unlike site or along an unlike bond wasn't strained, though it can lie close in energy and have slopes of the other sign.", "notes": ["By the search it can also take the charge +1 and +2, at which it wasn't strained."], "host_crystal": {"space_group": "Pca2_1", "a_b_c_Å": {"HSE06": [5.245, 5.034, 5.061], "DD-r²SCAN": [5.226, 5.017, 5.043], "r²SCAN": [5.246, 5.03, 5.059]}, "volume_per_atom_Å3": {"HSE06": 11.14, "DD-r²SCAN": 11.02, "r²SCAN": 11.12}, "bulk_modulus_GPa": {"HSE06": 222, "DD-r²SCAN": 235, "r²SCAN": 223}, "elastic_constants_in_HSE06_GPa": {"C11": 384, "C12": 146, "C13": 108, "C22": 425, "C23": 134, "C33": 416, "C44": 100, "C55": 93, "C66": 137}, "band_gap_eV": {"HSE06": 6.09, "DD-r²SCAN": 6.9, "r²SCAN": 4.94}, "gap_under_pressure_meV_per_GPa": {"HSE06": 8.8, "DD-r²SCAN": 11.3, "r²SCAN": 11.1}, "dipole_to_add_per_unit_charge_for_the_conduction_band_in_HSE06_eV": [-0.1, 2.9, 3.4, 0.0, 0.0, 0.0]}, "states": [{"charge": 0, "net_spin_μB": 0, "structure_in_HSE06": {"point_group_within_0.1_Å": "1", "in_words": "One Sr has 7 O at 2.33 to 2.66 Å, and lies 0.28 Å from a site of Hf, which in the perfect crystal has 7 neighbours at a mean 2.15 Å. The host's other largest moves are O by 0.91 Å, Hf by 0.54 Å, O by 0.38 Å and O by 0.33 Å.", "nearest_atoms_Å": ["Sr 0.00 0.00 0.00", "O 1.37 1.32 1.34", "O -1.99 -0.91 -0.87", "O -0.77 -0.85 2.11", "O 1.53 1.32 -1.37", "O -1.32 1.67 -1.34", "O -1.41 1.62 1.33", "O 1.05 -2.30 -0.83", "Hf 2.85 -2.28 0.32", "O 4.34 -0.99 1.57"]}, "Bader_charges_and_volumes_in_HSE06": "Sr +1.62 e and 14.8 Å³; the perfect host's Hf +2.78 e and 9.7 Å³; the perfect host's O -1.39 e and 11.9 Å³", "elastic_dipole_eV": {"HSE06": [17.6, 18.0, 25.7, -2.1, -0.6, 1.2], "DD-r²SCAN": [18.5, 18.0, 25.8, -2.2, -0.5, 1.2], "r²SCAN": [17.9, 17.4, 25.2, -2.0, -0.6, 1.3]}, "relaxation_volume_Å3": {"HSE06": 14.8, "DD-r²SCAN": 14.3, "r²SCAN": 14.6}, "slopes_of_the_formation_energy": {"meV_per_%_of_biaxial_strain": {"(0 0 1)": {"HSE06": -206, "DD-r²SCAN": -210, "r²SCAN": -202}}, "meV_per_%_of_strain_under_uniaxial_stress": {"[1 0 0]": {"HSE06": -81, "DD-r²SCAN": -85, "r²SCAN": -82}}}}, {"charge": -2, "net_spin_μB": 0, "structure_in_HSE06": {"point_group_within_0.1_Å": "1", "in_words": "One Sr has 7 O at 2.25 to 2.46 Å, and lies on a site of Hf, which in the perfect crystal has 7 neighbours at a mean 2.15 Å. The host's other largest moves are O by 0.35 Å.", "nearest_atoms_Å": ["Sr 0.00 0.00 0.00", "O 0.90 -1.86 -0.88", "O 1.47 1.18 1.34", "O -1.96 -1.04 -0.89", "O -0.67 -0.96 2.12", "O -1.26 1.57 -1.39", "O -1.37 1.52 1.34", "O 1.64 1.20 -1.38"]}, "Bader_charges_and_volumes_in_HSE06": "Sr +1.59 e and 13.8 Å³", "elastic_dipole_eV": {"HSE06": [14.9, 25.3, 22.8, 2.7, -0.9, -0.7], "DD-r²SCAN": [16.2, 26.3, 23.4, 2.8, -1.0, -0.7], "r²SCAN": [15.3, 25.1, 22.7, 2.7, -0.9, -0.7]}, "relaxation_volume_Å3": {"HSE06": 14.9, "DD-r²SCAN": 14.8, "r²SCAN": 14.9}, "relaxation_volume_with_the_Fermi_level_at_the_conduction_band_Å3": {"HSE06": 12.1, "DD-r²SCAN": 11.2, "r²SCAN": 11.4}, "slopes_of_the_formation_energy": {"meV_per_%_of_biaxial_strain": {"(0 0 1)": {"HSE06": -269, "DD-r²SCAN": -285, "r²SCAN": -268}}, "meV_per_%_of_strain_under_uniaxial_stress": {"[1 0 0]": {"HSE06": -37, "DD-r²SCAN": -40, "r²SCAN": -38}}}}], "levels": [{"transition": "(0/-2)", "above_the_valence_band_eV": {"HSE06": 1.19, "DD-r²SCAN": 1.51, "r²SCAN": 0.36}, "growth_of_its_distance_from_the_valence_band_meV_per_GPa": {"HSE06": 0, "DD-r²SCAN": 2, "r²SCAN": 1}, "growth_of_its_distance_from_the_conduction_band_meV_per_GPa": {"HSE06": 9, "DD-r²SCAN": 10, "r²SCAN": 10}}], "agreement_of_the_methods": "Each of the defect's volumes and slopes has 3 methods. Of the 8 that aren't close to zero, they agree on every sign, and their range is a median 5% of the largest size.", "series_in_HSE06": {"hydrostatic_pressure": {"volume_change_%": [-1.5, 0.0, 1.5], "pressure_GPa": [3.48, 0.0, -3.15], "band_gap_eV": [6.121, 6.085, 6.062], "charge_0": {"change_in_formation_energy_meV": [308, 0, -305], "mean_distance_from_Sr_to_its_6_nearest_O_Å": [2.418, 2.43, 2.442]}, "charge_-2": {"change_in_formation_energy_meV": [316, 0, -298], "mean_distance_from_Sr_to_its_7_nearest_O_Å": [2.374, 2.389, 2.404]}, "(0/-2)_above_the_valence_band_eV": [1.195, 1.192, 1.195]}, "biaxial_strain_on_(0 0 1)": {"strain_%": [-2.0, -1.0, 0.0, 1.0, 2.0], "stress_GPa": [-10.51, -5.04, 0.0, 4.52, 8.34], "volume_change_per_unit_strain": 1.42, "band_gap_eV": [6.093, 6.098, 6.085, 6.081, 6.102], "rise_of_the_valence_top_beyond_its_mean_slope_meV": [17, -2, 0, -3, -18], "charge_0": {"change_in_formation_energy_meV": [399, 204, 0, -204, -393], "mean_distance_from_Sr_to_its_6_nearest_O_Å": [2.408, 2.419, 2.43, 2.443, 2.455]}, "charge_-2": {"change_in_formation_energy_meV": [488, 270, 0, -262, -498], "mean_distance_from_Sr_to_its_7_nearest_O_Å": [2.363, 2.375, 2.389, 2.404, 2.419]}, "(0/-2)_above_the_valence_band_eV": [1.236, 1.225, 1.192, 1.162, 1.14]}, "uniaxial_stress_along_[1 0 0]": {"strain_%": [-1.0, 0.0, 1.0], "stress_GPa": [-3.36, 0.0, 3.11], "volume_change_per_unit_strain": 0.54, "band_gap_eV": [6.071, 6.085, 6.102], "charge_0": {"change_in_formation_energy_meV": [80, 0, -79], "mean_distance_from_Sr_to_its_6_nearest_O_Å": [2.426, 2.43, 2.434]}, "charge_-2": {"change_in_formation_energy_meV": [37, 0, -34], "mean_distance_from_Sr_to_its_7_nearest_O_Å": [2.384, 2.389, 2.394]}, "(0/-2)_above_the_valence_band_eV": [1.17, 1.192, 1.214]}}, "run_times": ["HSE06 relaxation and search for lower states of the perfect supercell, in the DFT code (144 atoms): 43 s on one H200.", "HSE06 relaxation and search for lower states, in the DFT code, 2 runs (144 atoms): 40 to 58 s each on one H200.", "HSE06 relaxations and searches for lower states under strain of the perfect supercell, in the DFT code, 3 runs (144 atoms): 71 to 142 s each on one H200.", "HSE06 relaxations and searches for lower states under strain, in the DFT code, 2 runs (144 atoms): 280 s each on one H200.", "DD-r²SCAN relaxation and search for lower states of the perfect supercell, in the DFT code (144 atoms): 57 s on one H100.", "DD-r²SCAN relaxation and search for lower states, in the DFT code, 2 runs (144 atoms): 58 to 68 s each on one H200.", "r²SCAN relaxation and search for lower states of the perfect supercell, in the DFT code (144 atoms): 171 s on 16 vCPUs (AMD EPYC).", "r²SCAN relaxation and search for lower states, in the DFT code, 2 runs (144 atoms): 144 to 155 s each on 16 vCPUs (AMD EPYC)."]}